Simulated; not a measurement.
{"formula": "RaAlSi5O2N7", "space_group": "P1", "property": "band gap", "method": {"name": "HSE06, without phonons or spin–orbit coupling, but for the values that name the coupling", "program": "dft", "known_error": "In our tests on crystals other than halides to which it gave 4 to 6 eV, HSE06 missed 14 measured band gaps by 0.4 eV on average, nearly always too narrow, and 28 edges of absorption by as much, either way."}, "notes": ["The change that spin–orbit coupling makes to the gap is from HSE06 made self-consistent with it.", "Coordinates of k are in the reciprocal axes of the conventional cell.", "The remaining notes are on the crystal's structure and ground state.", "Nearly all the compounds of Ra from which the hull is built are copies of like elements' compounds, so a missing competing phase is likelier than usual."], "values": {"band_gap_eV": 5.13, "gap_type": "indirect", "valence_top_at": "zone-boundary point k = (0, 0.5, 0.5)", "conduction_bottom_at": "Γ", "least_direct_gap_eV": 5.79, "least_direct_gap_at": "Γ", "band_gap_with_spin_orbit_eV": 5.13, "least_direct_gap_with_spin_orbit_eV": 5.79}, "structure": {"cell": {"a": 4.906, "b": 6.788, "c": 6.842, "alpha": 74.27, "beta": 69.6, "gamma": 69.08}, "sites": [["Ra", "1a", 0, 0, 0], ["Al", "1a", 0.6393, 0.5159, 0.153], ["Si", "1a", 0.1379, 0.3196, 0.3404], ["Si", "1a", 0.3053, 0.8423, 0.4824], ["Si", "1a", 0.3211, 0.4484, 0.8602], ["Si", "1a", 0.6323, 0.1279, 0.5418], ["Si", "1a", 0.8088, 0.6413, 0.6639], ["O", "1a", 0.4378, 0.7595, 0.2537], ["O", "1a", 0.8899, 0.485, 0.4967], ["N", "1a", 0.0321, 0.085, 0.4559], ["N", "1a", 0.056, 0.4328, 0.1046], ["N", "1a", 0.1322, 0.6682, 0.6884], ["N", "1a", 0.457, 0.2097, 0.7773], ["N", "1a", 0.5028, 0.2871, 0.3276], ["N", "1a", 0.5885, 0.5396, 0.8933], ["N", "1a", 0.5891, 0.8788, 0.5536]], "relaxed_in": "r²SCAN", "starting_structure": "a guess, made by putting other elements into another crystal's structure, with its cell estimated from like compounds, by learned potentials and a fit to DFT's volumes"}, "ground_state": {"method": "r²SCAN", "program": "dft", "energy_above_hull_meV_per_atom": 0, "band_gap_eV": 4.37, "band_gap_with_spin_orbit_eV": 4.37, "magnetic_order": "none"}, "run_times": {"this_property": ["HSE06 single point with band energies, 2 runs (16 atoms): 7 s (18 k-points, bands at 1 k-point) and 27 s (36 k-points, bands at 6 k-points) on 16 vCPUs (Intel Xeon).", "HSE06+SOC single point with band energies (16 atoms, 18 k-points, bands at 1 k-point): 4.0 min on 32 vCPUs (Intel Xeon).", "Together these used 2.3 vCPU-hours."]}}